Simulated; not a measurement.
{"material": "amorphous Mg₆₄Si₃₆ oxynitride with 17% N", "family": "silicate, aluminate and oxynitride glasses", "design": {"Al": 0, "Mg": 64, "Sr": 0, "La": 0, "Y": 0, "Sc": 0, "Ta": 0, "Ti": 0, "nitrogen": 17}, "nominal_atomic_percent": {"Mg": 28.4, "Si": 15.97, "O": 46.17, "N": 9.46}, "method": "One small cell of this glass, which a learned potential quenched from the melt. r²SCAN in the DFT code relaxed the atoms without spin, in a cell whose volume the potential had set, and HSE06 was run on the result. A gap lies between a cell's highest filled and lowest empty levels at Γ, so tail and defect states count. The formation energy is from the elements' crystals and O₂ and N₂ molecules, with no correction. The quench is many orders of magnitude faster than any real melt's, and the glass has no hydrogen or pores, so a deposited film may be denser or lighter. This composition may crystallise, unmix or lose nitrogen when it is really melted.", "check_against_measurements": "None of these values has been checked against measurements.", "atoms_in_the_cell": {"Mg": 23, "N": 8, "O": 37, "Si": 13}, "shows_crystalline_order": false, "formation_energy_ev_per_atom": -2.555, "r2scan_gap_ev": 3.144, "hse06_gap_ev": 3.993, "relaxation": {"converged": true, "steps": 6, "energy_change_ev": -0.085, "largest_force_left_ev_per_angstrom": 0.045}, "structure_from_the_learned_potential": {"cubic_cell_side_angstrom": 9.854, "positions_angstrom": {"Mg": [[8.933, 1.542, 4.792], [2.274, 2.987, 6.791], [7.555, 0.603, 8.173], [2.285, 0.317, 9.483], [3.9, 8.418, 1.804], [9.018, 5.785, 2.069], [6.524, 3.196, 3.206], [1.666, 6.756, 8.269], [9.755, 1.736, 1.473], [5.127, 0.601, 0.188], [7.374, 7.859, 0.295], [3.664, 1.36, 3.483], [9.764, 4.857, 6.589], [2.447, 5.739, 1.499], [9.626, 8.659, 6.937], [1.101, 6.372, 4.805], [1.162, 9.212, 3.397], [3.21, 2.929, 1.098], [3.597, 4.81, 4.547], [6.345, 9.318, 5.636], [4.546, 5.049, 8.433], [7.503, 3.053, 0.347], [7.372, 7.114, 7.217]], "N": [[3.335, 8.897, 6.32], [1.556, 4.284, 5.267], [1.6, 1.054, 7.667], [4.795, 6.505, 2.273], [7.491, 6.788, 3.258], [7.851, 9.709, 3.764], [0.415, 3.514, 7.964], [5.652, 5.019, 4.583]], "O": [[9.207, 7.392, 0.938], [6.146, 3.788, 7.033], [8.886, 1.228, 6.789], [5.295, 7.893, 4.512], [6.098, 6.186, 9.637], [0.036, 7.673, 3.782], [4.03, 4.666, 0.508], [2.988, 6.717, 4.597], [8.048, 8.171, 5.704], [6.383, 4.231, 1.575], [7.736, 1.834, 1.919], [0.517, 6.747, 6.721], [2.953, 1.589, 5.374], [5.624, 1.376, 3.23], [1.449, 5.392, 9.645], [7.656, 3.197, 4.829], [6.345, 9.406, 1.328], [0.908, 9.689, 5.337], [8.043, 8.569, 8.402], [3.978, 3.064, 7.851], [2.955, 3.368, 3.089], [3.213, 9.18, 3.584], [1.146, 8.497, 9.068], [3.532, 0.979, 1.211], [1.373, 2.817, 0.545], [5.7, 8.063, 7.15], [9.004, 1.553, 9.294], [4.055, 9.146, 9.028], [3.597, 6.692, 7.956], [0.635, 9.747, 1.516], [7.893, 5.416, 6.341], [9.029, 4.263, 0.578], [0.417, 2.352, 3.424], [5.917, 1.079, 6.78], [6.124, 2.024, 9.083], [2.056, 7.658, 1.494], [0.942, 5.035, 2.794]], "Si": [[8.312, 8.054, 4.063], [1.36, 3.67, 3.684], [0.072, 1.833, 7.935], [5.405, 5.443, 1.089], [6.905, 0.55, 2.558], [2.198, 0.391, 6.191], [5.454, 2.401, 7.584], [0.691, 8.273, 0.769], [6.859, 4.383, 5.64], [3.674, 8.147, 4.798], [0.572, 4.025, 9.598], [5.877, 6.493, 3.639], [4.202, 8.198, 7.686]]}}, "structure_relaxed_by_dft": {"cubic_cell_side_angstrom": 9.854, "positions_angstrom": {"Mg": [[8.918, 1.541, 4.809], [2.281, 2.99, 6.784], [7.581, 0.601, 8.186], [2.328, 0.286, 9.442], [3.876, 8.339, 1.852], [9.037, 5.799, 2.078], [6.52, 3.191, 3.224], [1.66, 6.782, 8.275], [9.764, 1.725, 1.483], [5.128, 0.582, 0.173], [7.402, 7.857, 0.309], [3.67, 1.373, 3.505], [9.778, 4.867, 6.605], [2.385, 5.704, 1.471], [9.639, 8.678, 6.914], [1.096, 6.388, 4.834], [1.131, 9.24, 3.432], [3.187, 2.925, 1.084], [3.599, 4.863, 4.496], [6.354, 9.31, 5.634], [4.575, 5.053, 8.413], [7.484, 3.054, 0.358], [7.404, 7.113, 7.214]], "N": [[3.346, 8.906, 6.314], [1.565, 4.297, 5.26], [1.621, 1.074, 7.672], [4.783, 6.461, 2.294], [7.487, 6.802, 3.244], [7.871, 9.721, 3.759], [0.406, 3.509, 7.978], [5.667, 5.018, 4.591]], "O": [[9.222, 7.405, 0.957], [6.169, 3.793, 7.052], [8.902, 1.227, 6.805], [5.285, 7.917, 4.481], [6.075, 6.147, 9.652], [0.037, 7.672, 3.784], [3.979, 4.677, 0.478], [2.969, 6.745, 4.581], [8.059, 8.175, 5.699], [6.295, 4.168, 1.575], [7.749, 1.85, 1.932], [0.52, 6.766, 6.732], [2.951, 1.596, 5.377], [5.622, 1.373, 3.222], [1.386, 5.429, 9.632], [7.659, 3.202, 4.838], [6.36, 9.419, 1.322], [0.906, 9.705, 5.359], [8.039, 8.563, 8.409], [3.996, 3.05, 7.846], [2.961, 3.361, 3.09], [3.195, 9.2, 3.578], [1.145, 8.512, 9.09], [3.526, 1.003, 1.153], [1.333, 2.887, 0.6], [5.704, 8.003, 7.112], [9.029, 1.523, 9.321], [4.085, 9.121, 8.993], [3.587, 6.678, 7.943], [0.666, 9.746, 1.544], [7.912, 5.42, 6.337], [8.973, 4.3, 0.564], [0.433, 2.33, 3.441], [5.924, 1.082, 6.742], [6.155, 1.992, 9.058], [2.064, 7.625, 1.492], [0.937, 5.012, 2.78]], "Si": [[8.316, 8.058, 4.06], [1.364, 3.662, 3.686], [0.079, 1.826, 7.957], [5.361, 5.41, 1.088], [6.914, 0.558, 2.556], [2.206, 0.398, 6.199], [5.471, 2.391, 7.566], [0.708, 8.279, 0.79], [6.879, 4.386, 5.656], [3.667, 8.168, 4.791], [0.529, 4.052, 9.603], [5.88, 6.493, 3.641], [4.215, 8.171, 7.654]]}}, "run_times": ["a learned potential's quench at 7 K/ps in LAMMPS, 4 melts to a run, 4 runs (401 atoms): 4,801 to 5,600 s each on 4 vCPUs (AMD EPYC).", "a learned potential's quench of 6 small cells in LAMMPS (81 atoms): 286 s on 4 vCPUs (AMD EPYC).", "r²SCAN relaxation, 6 runs (77 to 81 atoms): 21 to 33 s each on 16 vCPUs (AMD EPYC).", "r²SCAN single point, 6 runs (77 to 81 atoms): 7 to 28 s each on 16 vCPUs (AMD EPYC, Intel Xeon).", "HSE06 single point, 6 runs (77 to 81 atoms): 14 to 37 s each on 16 vCPUs (AMD EPYC, Intel Xeon)."]}